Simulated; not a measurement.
{"series": "Wet etching by Cl⁻, with 3 further water molecules: M(OH)₂(H₂O)–OM(OH)₂(H₂O)", "what_changes": "the element M", "about": "These values are gathered from the members' own records, and the series may have further members that aren't given here. A pair of members is compared in the methods that have both. The methods disagree on it if two put it in opposite orders, each by more than any stated margin, and it's otherwise too close to tell if one is within that margin. Signs are counted likewise. A percentage is null where the mean size is within the margin. Agreement between methods doesn't show that they're right.", "quantities": [{"quantity": "the free-energy barrier at 25 °C, in kJ/mol, as the largest rise from the separate reactants, their complex or an intermediate", "methods_and_checks": ["Each cluster is a free molecule, whose name gives the bond that breaks after a dash, or as atoms 1 and 2 of its SMILES, and one step's rate isn't a film's etch rate. The functionals' values are def2-TZVPD single points by PySCF 2.15.1, in SMD water unless another continuum is named, on B3LYP-D4's structures, which a learned potential proposed, and with B3LYP-D4's vibrations. Any CCSD(T) is Psi4 1.11's DLPNO, with MP2's correction to the basis limit and ωB97M-V's solvation. The separate reactants are the cluster alone, and the etchant with its waters, each at 1 mol/L but for water, which is pure. Every method's barrier is along the path whose top is the lowest found by ωB97M-V, though it may start from a minimum beside that path, and every method's highest free energy is on that same path, which needn't be the lowest by the other methods. These calculations missed their check against measurements. ωB97M-V's barriers are 13 kJ/mol (17%) off on average for molecules in water, and order 49 of 53 clearly different pairs rightly, but its differences are about as far off as the measured ones are large. Against films' etch rates it's 27 kJ/mol (30%) off for Si, Ge and their compounds, and 44 (54%) too low for metals' oxides. It orders only 24 of 35 clear pairs of films rightly, and wrongly makes nitride faster than silica in dilute HF, and Ge slower than Si in H₂O₂.", "A metal starts with at most four neighbours here, fewer than it has in many solids, and so may react far more easily than its film. Its levels include its uptake of water, which is taken to be fast, so they aren't like for like with a nonmetal's. It can take up only the case's own few waters, which it shares with any second metal, so it may still have too few."], "members": [{"member": "Al(OH)₂(H₂O)–OAl(OH)₂(H₂O)", "note": "Binding first. The cluster's form has OH(Al) and OH(Al)(Al) in place of the named form's O(Al)(Al) and OH₂(Al), since none was found that is clearly lower by ωB97M-V.", "ωB97M-V": 45.7, "PBE0-D3(BJ)": 47.5, "r²SCAN-D4": 45.6, "LC-ωPBE-D3(BJ)": 48.6, "ωB97M-V in C-PCM": 37.4}, {"member": "Ga(OH)₂(H₂O)–OGa(OH)₂(H₂O)", "note": "Binding first. The cluster's form has OH(Ga) and OH(Ga)(Ga) in place of the named form's O(Ga)(Ga) and OH₂(Ga), since none was found that is clearly lower by ωB97M-V.", "ωB97M-V": 25.4, "PBE0-D3(BJ)": 28.2, "r²SCAN-D4": 23.4, "LC-ωPBE-D3(BJ)": 31.9, "ωB97M-V in C-PCM": 19.2}, {"member": "In(OH)₂(H₂O)–OIn(OH)₂(H₂O)", "note": "Binding first. The cluster's form has OH(In) and OH(In)(In) in place of the named form's O(In)(In) and OH₂(In), since none was found that is clearly lower by ωB97M-V. Its record lists a doubt.", "ωB97M-V": 42.1, "PBE0-D3(BJ)": 35.4, "r²SCAN-D4": 37.3, "LC-ωPBE-D3(BJ)": 41.2, "ωB97M-V in C-PCM": 41.2}], "agreement": {"margin": 4.0, "all methods": {"on_each_member's_sign": {"agree": 3, "disagree": 0}, "on_each_pair's_order": {"agree": 2, "disagree": 0, "too_close_to_tell": 1}}, "PBE0-D3(BJ) against ωB97M-V": {"on_each_member's_sign": {"agree": 3, "disagree": 0}, "on_each_pair's_order": {"agree": 2, "disagree": 0, "too_close_to_tell": 1}, "mean_difference": -0.7, "mean_absolute_difference_as_percent_of_the_mean_size": 10.0, "mean_absolute_difference_in_changes_between_members_as_percent_of_their_mean_size": 46.8}, "r²SCAN-D4 against ωB97M-V": {"on_each_member's_sign": {"agree": 3, "disagree": 0}, "on_each_pair's_order": {"agree": 2, "disagree": 0, "too_close_to_tell": 1}, "mean_difference": -2.3, "mean_absolute_difference_as_percent_of_the_mean_size": 6.1, "mean_absolute_difference_in_changes_between_members_as_percent_of_their_mean_size": 23.2}, "LC-ωPBE-D3(BJ) against ωB97M-V": {"on_each_member's_sign": {"agree": 3, "disagree": 0}, "on_each_pair's_order": {"agree": 2, "disagree": 0, "too_close_to_tell": 1}, "mean_difference": 2.83, "mean_absolute_difference_as_percent_of_the_mean_size": 9.1, "mean_absolute_difference_in_changes_between_members_as_percent_of_their_mean_size": 36.5}, "ωB97M-V in C-PCM against ωB97M-V": {"on_each_member's_sign": {"agree": 3, "disagree": 0}, "on_each_pair's_order": {"agree": 2, "disagree": 0, "too_close_to_tell": 1}, "mean_difference": -5.13, "mean_absolute_difference_as_percent_of_the_mean_size": 13.6, "mean_absolute_difference_in_changes_between_members_as_percent_of_their_mean_size": 36.5}}}, {"quantity": "the path's highest free energy above the separate reactants at 25 °C, in kJ/mol", "methods_and_checks": ["Each cluster is a free molecule, whose name gives the bond that breaks after a dash, or as atoms 1 and 2 of its SMILES, and one step's rate isn't a film's etch rate. The functionals' values are def2-TZVPD single points by PySCF 2.15.1, in SMD water unless another continuum is named, on B3LYP-D4's structures, which a learned potential proposed, and with B3LYP-D4's vibrations. Any CCSD(T) is Psi4 1.11's DLPNO, with MP2's correction to the basis limit and ωB97M-V's solvation. The separate reactants are the cluster alone, and the etchant with its waters, each at 1 mol/L but for water, which is pure. Every method's barrier is along the path whose top is the lowest found by ωB97M-V, though it may start from a minimum beside that path, and every method's highest free energy is on that same path, which needn't be the lowest by the other methods. These calculations missed their check against measurements. ωB97M-V's barriers are 13 kJ/mol (17%) off on average for molecules in water, and order 49 of 53 clearly different pairs rightly, but its differences are about as far off as the measured ones are large. Against films' etch rates it's 27 kJ/mol (30%) off for Si, Ge and their compounds, and 44 (54%) too low for metals' oxides. It orders only 24 of 35 clear pairs of films rightly, and wrongly makes nitride faster than silica in dilute HF, and Ge slower than Si in H₂O₂.", "A metal starts with at most four neighbours here, fewer than it has in many solids, and so may react far more easily than its film. Its levels include its uptake of water, which is taken to be fast, so they aren't like for like with a nonmetal's. It can take up only the case's own few waters, which it shares with any second metal, so it may still have too few."], "members": [{"member": "Al(OH)₂(H₂O)–OAl(OH)₂(H₂O)", "ωB97M-V": 45.7, "PBE0-D3(BJ)": 42.3, "r²SCAN-D4": 36.4, "LC-ωPBE-D3(BJ)": 48.6, "ωB97M-V in C-PCM": 25.7}, {"member": "Ga(OH)₂(H₂O)–OGa(OH)₂(H₂O)", "ωB97M-V": 24.1, "PBE0-D3(BJ)": 20.7, "r²SCAN-D4": 11.3, "LC-ωPBE-D3(BJ)": 31.9, "ωB97M-V in C-PCM": 0.6}, {"member": "In(OH)₂(H₂O)–OIn(OH)₂(H₂O)", "ωB97M-V": -8.4, "PBE0-D3(BJ)": -2.5, "r²SCAN-D4": -25.3, "LC-ωPBE-D3(BJ)": 0.3, "ωB97M-V in C-PCM": -43.6}], "agreement": {"margin": 4.0, "all methods": {"on_each_member's_sign": {"agree": 1, "disagree": 0, "too_close_to_tell": 2}, "on_each_pair's_order": {"agree": 3, "disagree": 0}}, "PBE0-D3(BJ) against ωB97M-V": {"on_each_member's_sign": {"agree": 2, "disagree": 0, "too_close_to_tell": 1}, "on_each_pair's_order": {"agree": 3, "disagree": 0}, "mean_difference": -0.3, "mean_absolute_difference_as_percent_of_the_mean_size": 16.2, "mean_absolute_difference_in_changes_between_members_as_percent_of_their_mean_size": 17.2}, "r²SCAN-D4 against ωB97M-V": {"on_each_member's_sign": {"agree": 3, "disagree": 0}, "on_each_pair's_order": {"agree": 3, "disagree": 0}, "mean_difference": -13.0, "mean_absolute_difference_as_percent_of_the_mean_size": 49.9, "mean_absolute_difference_in_changes_between_members_as_percent_of_their_mean_size": 14.0}, "LC-ωPBE-D3(BJ) against ωB97M-V": {"on_each_member's_sign": {"agree": 2, "disagree": 0, "too_close_to_tell": 1}, "on_each_pair's_order": {"agree": 3, "disagree": 0}, "mean_difference": 6.47, "mean_absolute_difference_as_percent_of_the_mean_size": 24.8, "mean_absolute_difference_in_changes_between_members_as_percent_of_their_mean_size": 10.7}, "ωB97M-V in C-PCM against ωB97M-V": {"on_each_member's_sign": {"agree": 2, "disagree": 0, "too_close_to_tell": 1}, "on_each_pair's_order": {"agree": 3, "disagree": 0}, "mean_difference": -26.2, "mean_absolute_difference_as_percent_of_the_mean_size": 100.6, "mean_absolute_difference_in_changes_between_members_as_percent_of_their_mean_size": 28.1}}}]}